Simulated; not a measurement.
{"formula": "Rb5Pb3Br12", "space_group": "P-62m", "property": "plasma frequency and Fermi velocity", "method": {"name": "r²SCAN+rVV10", "program": "The DFT code and BoltzTraP2 26.3.1", "known_error": "In our tests on 28 metals, its plasma frequencies missed the measured ones by 13% in the median and were mostly too high, most of all in the magnets Fe and FeSn, at 1.7 and 2.6 times the measured."}, "notes": ["BoltzTraP2 interpolated the bands from 504 irreducible k-points. The sums over the Fermi surface are at 300 K, without spin–orbit coupling. The plasma frequency is Drude's, unscreened. All electrons are taken to have one mean free path λ, which isn't calculated. Correlations that make electrons heavier are left out."], "caution": "The crystal's structure or ground state is in some doubt; see the notes after the results.", "structure": {"cell": {"a": 13.659, "c": 4.564}, "sites": [["Rb", "2c", "1/3", "2/3", 0], ["Rb", "3f", 0.2823, 0, 0], ["Pb", "3g", 0.6688, 0, 0.5], ["Br", "3f", 0.5283, 0, 0], ["Br", "3f", 0.816, 0, 0], ["Br", "6k", 0.2002, 0.4495, 0.5]], "relaxed_in": "r²SCAN+rVV10", "starting_structure": "a guess, made by putting other elements into another crystal's structure, and relaxing or resizing it with learned potentials"}, "values": {"plasma_frequency_eV": 0.59, "rms_fermi_velocity_1e5_m_per_s": 1.16, "resistivity_times_mean_free_path_1e-16_ohm_m2": 176, "lowest_plasma_frequency_eV": 0.43, "highest_plasma_frequency_eV": 0.82, "resistivity_times_mean_free_path_along_best_axis_1e-16_ohm_m2": 99.0, "resistivity_times_mean_free_path_along_worst_axis_1e-16_ohm_m2": 290}, "ground_state": {"method": "r²SCAN+rVV10", "program": "dft", "energy_above_hull_meV_per_atom": 25, "magnetic_order": "none"}, "notes_on_the_results": {"notes": ["The plasma frequency is 0.43 eV in the ab plane and 0.82 along c, with a root mean square of 0.59. On their own k-mesh, these sums have 0.36 states per eV and atom at the Fermi level.", "The resistivity times λ is 290 × 10⁻¹⁶ Ω m² in the ab plane and 99.0 along c, with a harmonic mean of 176.", "The remaining notes are on the crystal's structure and ground state.", "In our runs, under 1% of the halogen-rich crystals that began from a measured structure were metals without moments. So the real crystal may distort, split its valences or take moments, and have a gap, though HSE06 seldom opened one in such a metal's own structure."]}, "run_times": {"this_property": ["r²SCAN+rVV10 single point with band energies, 9 runs (20 atoms, 81 k-points): from 20 s (bands at 24 k-points) to 3.0 min (bands at 504 k-points) on 16 vCPUs (Intel Xeon), summing to 13 min.", "BoltzTraP2, band interpolation and Boltzmann transport, 5 runs (20 atoms, 3 bands): from 3 s (24 irreducible k-points) to 4 s (504 irreducible k-points) on 4 vCPUs, summing to 16 s.", "Together these used 3.6 vCPU-hours."]}}